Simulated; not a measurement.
{"material": "amorphous Ge₃₂Sb₉Si₉Se₃₂S₁₈", "family": "chalcogenide glasses", "design": {"Ge": 32, "As": 0, "Sb": 9, "Si": 9, "Ga": 0, "chalcogens": {"Se": 64, "S": 36}}, "nominal_atomic_percent": {"Ge": 32, "Sb": 9, "Si": 9, "Se": 32.0, "S": 18.0}, "method": "One small cell of this glass, which a learned potential quenched from the melt. r²SCAN-D3 in the DFT code relaxed the atoms without spin, in a cell whose volume the potential had set, and HSE06 was run on the result. A gap lies between a cell's highest filled and lowest empty levels at Γ. The gap without tail states leaves about four orbitals per hundred atoms out of each band. The formation energy is from the elements' crystals, with no correction. The quench is many orders of magnitude faster than any real melt's, and the glass has no hydrogen or pores, so a deposited film may be denser or lighter. This composition may crystallise or unmix when it is really melted. In tests r²SCAN-D3 lowered the potential's resting cells by 20 to 75 meV/atom, so the potential's structures are approximate.", "check_against_measurements": "None of these values has been checked against measurements.", "atoms_in_the_cell": {"Ge": 26, "S": 15, "Sb": 8, "Se": 26, "Si": 7}, "shows_crystalline_order": false, "formation_energy_ev_per_atom": -0.199, "r2scan_gap_ev": 0.769, "r2scan_gap_without_tail_states_ev": 1.41, "hse06_gap_ev": 1.119, "hse06_gap_without_tail_states_ev": 1.787, "relaxation": {"converged": true, "steps": 27, "energy_change_ev": -2.2, "largest_force_left_ev_per_angstrom": 0.043}, "structure_from_the_learned_potential": {"cubic_cell_side_angstrom": 13.156, "positions_angstrom": {"Ge": [[8.337, 2.377, 0.157], [1.204, 7.901, 5.625], [3.168, 0.373, 12.937], [8.787, 9.816, 6.923], [0.503, 9.442, 11.346], [7.181, 12.569, 4.373], [4.136, 10.301, 7.624], [7.644, 0.294, 6.697], [2.076, 5.665, 4.995], [11.023, 12.428, 10.22], [8.932, 2.261, 7.442], [8.345, 13.095, 2.127], [5.601, 7.316, 1.278], [11.475, 1.934, 7.794], [5.362, 13.108, 9.769], [7.731, 2.754, 9.584], [3.898, 12.54, 6.404], [8.946, 10.781, 1.268], [2.136, 1.076, 5.257], [11.247, 10.345, 0.354], [11.397, 9.823, 6.409], [0.762, 4.038, 6.605], [1.909, 9.246, 7.559], [1.526, 11.663, 12.182], [5.441, 10.535, 9.753], [12.229, 0.92, 12.974]], "S": [[11.598, 11.026, 4.438], [5.475, 0.793, 7.524], [10.027, 3.559, 1.34], [10.212, 4.301, 4.705], [13.128, 5.996, 12.264], [12.038, 8.373, 1.34], [3.031, 4.344, 0.396], [2.293, 3.08, 8.003], [5.354, 9.503, 2.031], [6.673, 4.091, 0.248], [1.251, 12.791, 3.712], [2.347, 7.814, 0.874], [7.376, 5.414, 6.57], [6.71, 6.115, 10.493], [10.211, 0.043, 12.277]], "Sb": [[5.418, 8.345, 6.276], [2.017, 5.939, 10.862], [8.048, 6.554, 2.21], [5.187, 4.302, 7.11], [9.369, 8.904, 3.173], [2.03, 2.31, 1.477], [0.843, 3.421, 9.943], [5.393, 4.067, 10.033]], "Se": [[13.055, 11.871, 0.957], [0.671, 5.367, 3.018], [3.403, 2.477, 3.67], [4.096, 9.845, 11.712], [0.217, 0.138, 10.782], [0.881, 7.976, 9.39], [4.832, 12.159, 4.246], [3.94, 6.548, 7.539], [4.282, 6.23, 3.225], [1.78, 9.484, 3.946], [12.093, 4.375, 8.34], [12.886, 2.083, 5.593], [11.288, 9.902, 11.093], [10.315, 0.746, 3.402], [5.267, 12.798, 0.725], [9.349, 3.698, 11.154], [7.327, 8.292, 8.062], [3.615, 1.317, 10.737], [9.076, 6.869, 13.019], [7.413, 0.678, 10.724], [7.606, 10.11, 4.749], [7.262, 2.853, 3.906], [7.63, 10.226, 12.5], [0.452, 11.219, 7.175], [8.321, 11.758, 8.238], [12.006, 7.59, 5.739]], "Si": [[8.373, 3.787, 5.705], [2.528, 5.872, 1.814], [7.848, 5.241, 12.061], [9.511, 2.875, 3.246], [5.544, 10.582, 0.212], [0.402, 7.853, 13.143], [0.519, 11.167, 4.818]]}}, "structure_relaxed_by_dft": {"cubic_cell_side_angstrom": 13.156, "positions_angstrom": {"Ge": [[8.315, 2.431, 0.009], [1.283, 7.542, 5.747], [3.156, 0.405, 12.727], [8.946, 9.909, 6.719], [0.439, 9.608, 11.469], [7.273, 12.682, 4.384], [4.2, 10.225, 7.786], [7.778, 0.284, 6.73], [2.053, 5.181, 4.889], [10.978, 12.85, 10.661], [8.916, 2.361, 7.423], [8.31, 13.136, 2.095], [5.467, 7.443, 1.143], [11.36, 1.859, 8.232], [5.541, 12.809, 9.807], [7.668, 2.698, 9.556], [3.919, 12.453, 6.508], [8.897, 10.734, 1.409], [2.234, 1.151, 5.342], [11.172, 10.393, 0.471], [11.391, 9.565, 6.109], [0.469, 3.896, 6.58], [1.916, 9.097, 7.623], [1.272, 11.907, 12.169], [5.716, 10.246, 9.874], [11.874, 1.155, 1.128]], "S": [[11.743, 10.783, 4.241], [5.576, 0.57, 7.6], [10.15, 3.558, 1.286], [10.22, 4.262, 4.687], [13.019, 6.031, 12.221], [11.856, 8.392, 1.357], [3.078, 4.672, 0.082], [2.27, 3.308, 7.957], [5.302, 9.657, 2.016], [6.578, 4.204, 0.09], [1.452, 12.687, 3.887], [2.209, 7.955, 0.854], [7.173, 5.42, 6.152], [6.632, 6.157, 10.322], [10.327, 0.4, 12.782]], "Sb": [[5.528, 8.375, 6.287], [2.114, 6.054, 11.143], [7.837, 6.439, 2.121], [5.01, 4.349, 7.001], [9.252, 8.7, 3.145], [1.88, 2.519, 1.042], [1.006, 3.543, 10.036], [5.388, 4.065, 9.89]], "Se": [[13.073, 11.772, 1.09], [0.641, 5.323, 2.844], [3.279, 2.326, 3.067], [4.096, 9.921, 11.714], [0.235, 0.15, 10.566], [0.719, 8.18, 9.532], [4.925, 12.461, 4.292], [4.158, 6.722, 7.755], [4.263, 6.258, 3.1], [1.985, 9.283, 4.205], [12.089, 4.361, 8.577], [12.708, 1.697, 6.063], [11.219, 10.132, 11.235], [10.436, 0.682, 3.347], [5.2, 12.909, 0.623], [9.274, 3.777, 11.05], [7.764, 8.23, 7.81], [3.601, 0.968, 10.411], [9.023, 6.876, 12.969], [7.56, 0.611, 10.69], [7.633, 10.174, 4.734], [7.367, 2.722, 3.732], [7.669, 10.386, 12.503], [0.192, 10.892, 7.146], [8.95, 11.852, 8.044], [12.039, 7.337, 5.961]], "Si": [[8.319, 3.77, 5.589], [2.5, 6.014, 1.732], [7.732, 5.353, 11.942], [9.604, 2.871, 3.172], [5.52, 10.661, 0.185], [0.257, 7.885, 0.005], [0.636, 10.994, 4.813]]}}, "run_times": ["a learned potential's quench at 0.5 K/ps in LAMMPS, 4 melts to a run, 4 runs (400 atoms): 5,966 to 8,930 s each on 4 vCPUs (AMD EPYC, Intel Xeon).", "a learned potential's quench of 6 small cells in LAMMPS (82 atoms): 344 s on 4 vCPUs (AMD EPYC).", "r²SCAN-D3 relaxation, 6 runs (77 to 82 atoms): 144 to 432 s each on 16 vCPUs (AMD EPYC, Intel Xeon).", "r²SCAN-D3 single point, 6 runs (77 to 82 atoms): 9 to 23 s each on 16 vCPUs (AMD EPYC).", "HSE06 single point, 6 runs (77 to 82 atoms): 21 to 41 s each on 16 vCPUs (AMD EPYC, Intel Xeon)."]}